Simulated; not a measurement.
{"series": "Al clusters on TiN(111), with a full layer of NH in the places of the next N", "what_changes": "the number of atoms", "about": "These values are gathered from the members' own records, and the series may have further members that aren't given here. A pair of members is compared in the methods that have both. The methods disagree on it if two put it in opposite orders, each by more than any stated margin, and it's otherwise too close to tell if one is within that margin. Signs are counted likewise. A percentage is null where the mean size is within the margin. Agreement between methods doesn't show that they're right.", "quantities": [{"quantity": "heaped less flat, for the whole cluster (positive if flat is lower), in eV", "methods_and_checks": ["Slab DFT in our DFT code, on the lowest flat and heaped clusters that a search with learned potentials and DFT found. Each semilocal method relaxed those, and any hybrid's or VASP's values are single points. A positive binding is a gain. One that breaks or much stretches a bond of the slab counts as reacted, and is used only where no other was found, or where most clusters react. A cluster is heaped if an atom sits on top of others, or stands over 1.2 Å above one and clearly further from the slab, so an upright one counts. Any other is called flat, and can be tilted, puckered or even three-dimensional. Either may be a saddle. This method missed our own marks against measurements. In r²SCAN+rVV10, dimers' binding on metals had a median error of 47% (0.09 eV; always guessing the measured median gives 34%), too strong in 6 of 14, with the right sign in 10 of 11 changes over 0.1 eV. Lone atoms' binding, nearly all on metals, had a median error of 26% (0.53 eV; always guessing the measured median gives 15%), too strong in 21 of 26, with the right sign in 48 of 62 changes over 0.1 eV. Whether the flat cluster of six is the lower gave the observed wetting in 50 of 59 pairs, and wrongly said 'wets' in 9 and 'does not wet' in 0, while guessing that metals alone are wetted gets 50. No nitride, silica or passivated face was among these. The search can miss a form's lowest cluster, and the slab, its mesh or a sheet's cell can be too small. A search of twice the effort from another seed, on 25 random pairs whose surface mostly stays intact, ended over 0.1 eV lower for 8 of 129 structures and as much higher for 1 (by at most 1.2 eV, or 11% of that one's binding against free atoms). It found 6 forms that the first hadn't, and missed 3. With a denser mesh (and a metal one layer thicker) or a wider sheet, the binding per atom of 12 clusters of four against free atoms moved by at most 0.09 eV (2%). Heaped less flat moved by at most 0.11 eV (10% of its mean size), but for one case whose new search missed the lowest heap, by 2.0 eV."], "members": [{"member": "2 atoms", "note": "Its own record lists doubts.", "r²SCAN+rVV10": 1.45, "RPBE": 0.99, "PBEsol": 1.68}, {"member": "3 atoms", "note": "A reacted structure lies 1.9 eV lower in r²SCAN+rVV10. Its own record lists doubts.", "r²SCAN+rVV10": 0.17, "RPBE": -0.08, "PBEsol": 0.39}, {"member": "4 atoms", "note": "A reacted structure lies 1.7 eV lower in r²SCAN+rVV10. Its own record lists doubts.", "r²SCAN+rVV10": -0.63, "RPBE": -0.75, "PBEsol": -0.25}, {"member": "5 atoms", "note": "A reacted structure lies 2.7 eV lower in r²SCAN+rVV10. Its own record lists doubts.", "r²SCAN+rVV10": -1.43, "RPBE": -1.74, "PBEsol": -0.94}, {"member": "6 atoms", "note": "A reacted structure lies 4.3 eV lower in r²SCAN+rVV10. Its own record lists doubts.", "r²SCAN+rVV10": -2.26, "RPBE": -2.68, "PBEsol": -1.6}], "agreement": {"margin": 0.05, "all methods": {"on_each_member's_sign": {"agree": 4, "disagree": 1}, "on_each_pair's_order": {"agree": 10, "disagree": 0}}, "RPBE against r²SCAN+rVV10": {"on_each_member's_sign": {"agree": 4, "disagree": 1}, "on_each_pair's_order": {"agree": 10, "disagree": 0}, "mean_difference": -0.312, "mean_absolute_difference_as_percent_of_the_mean_size": 26.3, "mean_absolute_difference_in_changes_between_members_as_percent_of_their_mean_size": 9.4}, "PBEsol against r²SCAN+rVV10": {"on_each_member's_sign": {"agree": 5, "disagree": 0}, "on_each_pair's_order": {"agree": 10, "disagree": 0}, "mean_difference": 0.396, "mean_absolute_difference_as_percent_of_the_mean_size": 33.3, "mean_absolute_difference_in_changes_between_members_as_percent_of_their_mean_size": 12.6}}}, {"quantity": "binding of the last atom, against a lone adatom, in eV", "methods_and_checks": ["Slab DFT in our DFT code, on the lowest flat and heaped clusters that a search with learned potentials and DFT found. Each semilocal method relaxed those, and any hybrid's or VASP's values are single points. A positive binding is a gain. One that breaks or much stretches a bond of the slab counts as reacted, and is used only where no other was found, or where most clusters react. A cluster is heaped if an atom sits on top of others, or stands over 1.2 Å above one and clearly further from the slab, so an upright one counts. Any other is called flat, and can be tilted, puckered or even three-dimensional. Either may be a saddle. This method missed our own marks against measurements. In r²SCAN+rVV10, dimers' binding on metals had a median error of 47% (0.09 eV; always guessing the measured median gives 34%), too strong in 6 of 14, with the right sign in 10 of 11 changes over 0.1 eV. Lone atoms' binding, nearly all on metals, had a median error of 26% (0.53 eV; always guessing the measured median gives 15%), too strong in 21 of 26, with the right sign in 48 of 62 changes over 0.1 eV. Whether the flat cluster of six is the lower gave the observed wetting in 50 of 59 pairs, and wrongly said 'wets' in 9 and 'does not wet' in 0, while guessing that metals alone are wetted gets 50. No nitride, silica or passivated face was among these. The search can miss a form's lowest cluster, and the slab, its mesh or a sheet's cell can be too small. A search of twice the effort from another seed, on 25 random pairs whose surface mostly stays intact, ended over 0.1 eV lower for 8 of 129 structures and as much higher for 1 (by at most 1.2 eV, or 11% of that one's binding against free atoms). It found 6 forms that the first hadn't, and missed 3. With a denser mesh (and a metal one layer thicker) or a wider sheet, the binding per atom of 12 clusters of four against free atoms moved by at most 0.09 eV (2%). Heaped less flat moved by at most 0.11 eV (10% of its mean size), but for one case whose new search missed the lowest heap, by 2.0 eV."], "members": [{"member": "2 atoms", "note": "Its own record lists doubts.", "r²SCAN+rVV10": -0.32, "RPBE": -0.25, "PBEsol": -0.25}, {"member": "3 atoms", "note": "A reacted structure lies 1.9 eV lower in r²SCAN+rVV10. Its own record lists doubts.", "r²SCAN+rVV10": -0.48, "RPBE": -0.33, "PBEsol": -0.44}, {"member": "4 atoms", "note": "A reacted structure lies 1.7 eV lower in r²SCAN+rVV10. Its own record lists doubts.", "r²SCAN+rVV10": 0.03, "RPBE": 0.13, "PBEsol": -0.34}, {"member": "5 atoms", "note": "A reacted structure lies 2.7 eV lower in r²SCAN+rVV10. Its own record lists doubts.", "r²SCAN+rVV10": -0.54, "RPBE": -0.27, "PBEsol": -0.61}, {"member": "6 atoms", "note": "A reacted structure lies 4.3 eV lower in r²SCAN+rVV10. Its own record lists doubts.", "r²SCAN+rVV10": -0.71, "RPBE": -0.44, "PBEsol": -0.96}], "agreement": {"margin": 0.05, "all methods": {"on_each_member's_sign": {"agree": 4, "disagree": 1}, "on_each_pair's_order": {"agree": 7, "disagree": 2, "too_close_to_tell": 1}}, "RPBE against r²SCAN+rVV10": {"on_each_member's_sign": {"agree": 4, "disagree": 0, "too_close_to_tell": 1}, "on_each_pair's_order": {"agree": 8, "disagree": 1, "too_close_to_tell": 1}, "mean_difference": 0.172, "mean_absolute_difference_as_percent_of_the_mean_size": 41.3, "mean_absolute_difference_in_changes_between_members_as_percent_of_their_mean_size": 33.5}, "PBEsol against r²SCAN+rVV10": {"on_each_member's_sign": {"agree": 4, "disagree": 0, "too_close_to_tell": 1}, "on_each_pair's_order": {"agree": 9, "disagree": 1}, "mean_difference": -0.116, "mean_absolute_difference_as_percent_of_the_mean_size": 38.5, "mean_absolute_difference_in_changes_between_members_as_percent_of_their_mean_size": 68.8}}}, {"quantity": "energy per atom over the bulk metal, in eV", "methods_and_checks": ["Slab DFT in our DFT code, on the lowest flat and heaped clusters that a search with learned potentials and DFT found. Each semilocal method relaxed those, and any hybrid's or VASP's values are single points. A positive binding is a gain. One that breaks or much stretches a bond of the slab counts as reacted, and is used only where no other was found, or where most clusters react. A cluster is heaped if an atom sits on top of others, or stands over 1.2 Å above one and clearly further from the slab, so an upright one counts. Any other is called flat, and can be tilted, puckered or even three-dimensional. Either may be a saddle. This method missed our own marks against measurements. In r²SCAN+rVV10, dimers' binding on metals had a median error of 47% (0.09 eV; always guessing the measured median gives 34%), too strong in 6 of 14, with the right sign in 10 of 11 changes over 0.1 eV. Lone atoms' binding, nearly all on metals, had a median error of 26% (0.53 eV; always guessing the measured median gives 15%), too strong in 21 of 26, with the right sign in 48 of 62 changes over 0.1 eV. Whether the flat cluster of six is the lower gave the observed wetting in 50 of 59 pairs, and wrongly said 'wets' in 9 and 'does not wet' in 0, while guessing that metals alone are wetted gets 50. No nitride, silica or passivated face was among these. The search can miss a form's lowest cluster, and the slab, its mesh or a sheet's cell can be too small. A search of twice the effort from another seed, on 25 random pairs whose surface mostly stays intact, ended over 0.1 eV lower for 8 of 129 structures and as much higher for 1 (by at most 1.2 eV, or 11% of that one's binding against free atoms). It found 6 forms that the first hadn't, and missed 3. With a denser mesh (and a metal one layer thicker) or a wider sheet, the binding per atom of 12 clusters of four against free atoms moved by at most 0.09 eV (2%). Heaped less flat moved by at most 0.11 eV (10% of its mean size), but for one case whose new search missed the lowest heap, by 2.0 eV."], "members": [{"member": "2 atoms", "note": "Its own record lists doubts.", "r²SCAN+rVV10": 0.34, "RPBE": 0.45, "PBEsol": 0.17}, {"member": "3 atoms", "note": "A reacted structure lies 1.9 eV lower in r²SCAN+rVV10. Its own record lists doubts.", "r²SCAN+rVV10": 0.45, "RPBE": 0.52, "PBEsol": 0.27}, {"member": "4 atoms", "note": "A reacted structure lies 1.7 eV lower in r²SCAN+rVV10. Its own record lists doubts.", "r²SCAN+rVV10": 0.38, "RPBE": 0.44, "PBEsol": 0.3}, {"member": "5 atoms", "note": "A reacted structure lies 2.7 eV lower in r²SCAN+rVV10. Its own record lists doubts.", "r²SCAN+rVV10": 0.45, "RPBE": 0.47, "PBEsol": 0.37}, {"member": "6 atoms", "note": "A reacted structure lies 4.3 eV lower in r²SCAN+rVV10. Its own record lists doubts.", "r²SCAN+rVV10": 0.52, "RPBE": 0.52, "PBEsol": 0.47}], "agreement": {"margin": 0.04, "all methods": {"on_each_member's_sign": {"agree": 5, "disagree": 0}, "on_each_pair's_order": {"agree": 4, "disagree": 1, "too_close_to_tell": 5}}, "RPBE against r²SCAN+rVV10": {"on_each_member's_sign": {"agree": 5, "disagree": 0}, "on_each_pair's_order": {"agree": 5, "disagree": 0, "too_close_to_tell": 5}, "mean_difference": 0.052, "mean_absolute_difference_as_percent_of_the_mean_size": 12.1, "mean_absolute_difference_in_changes_between_members_as_percent_of_their_mean_size": 62.8}, "PBEsol against r²SCAN+rVV10": {"on_each_member's_sign": {"agree": 5, "disagree": 0}, "on_each_pair's_order": {"agree": 7, "disagree": 0, "too_close_to_tell": 3}, "mean_difference": -0.112, "mean_absolute_difference_as_percent_of_the_mean_size": 26.2, "mean_absolute_difference_in_changes_between_members_as_percent_of_their_mean_size": 81.4}}}]}